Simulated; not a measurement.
{"property": "ideal tensile strength", "host": "InSb", "host_structure": "zinc-blende", "load": "tension along [1 1 1]", "series": ["Ideal strengths of zinc-blende InSb", "The ideal strength of zinc-blende crystals in tension along [1 1 1]"], "definition": "The crystal is stretched along [1 1 1], which is z, with its atoms and the other five stresses relaxed. The x axis is along [1 -1 0]. The ideal strength is the first peak of the true stress against the engineering strain, along a path that keeps the cell's periodicity and the symmetry that the load leaves. It is an upper bound for a crystal with no defects, and real ones usually fail far below it.", "method": "r²SCAN, PBEsol and RPBE each relaxed the crystal and followed its own path, in VASP 6.6.1 (a patched build), in a cell of 2 atoms with 4,096 k-points and Gaussian smearing of 0.1 eV. All values are from plane waves to 600 eV and the PAW datasets In_d_GW and Sb_d_GW. Stresses were corrected for the basis's Pulay stress. An optimiser of ours relaxed whatever the load's symmetry leaves free, until what was left should change the stress by about 1% or 0.02 GPa, though a point, even the peak, can be some 6% high where the crystal is about to give way. The highest point was then nudged, within that symmetry, and relaxed again more tightly. A fall of under 2% or 0.03 GPa isn't counted as a peak. The peak is the highest calculated point, so its strain can be off by half a step, and its stress can be about 2% low. HSE06 is a single point at r²SCAN's peak, on 108 k-points. Its stress is the slope of its energy along that path, with r²SCAN's change to the finer mesh added, so it only estimates its own peak. The runs had no spin, and at the highest stress a start from parallel moments found no lower state. r²SCAN's path was tested near its highest stress, and further back if it was unstable there. The test took the phonons by finite displacements (Phonopy), at the 16 wavevectors of a supercell of 32 atoms with 27 k-points, and long waves in every direction from the elastic constants under that stress. It misses instabilities at other wavevectors, and any that has healed by that strain. Wavevectors are in the conventional cell's reciprocal vectors. Gaps are those on the k-mesh. There is no spin–orbit coupling, zero-point motion or temperature.", "known_errors": "On the cases calculated so far, the main method missed its check against published measurements, most of them taken from abstracts or at second hand: the limit in tension should be at least the strength of the best whiskers, nanowires and sheets, and was 2.4 times that at the median of 31 axes. But it was over 10% below in 5, mostly fcc metals along [1 1 0], whose measurements are themselves doubtful. Over all, the order was right in 84% of the pairs whose measurements differ by over 30%. In a sample of cases, a finer k-mesh with less smearing moved most peaks by under 1%, but several metals' by up to 7%. Where a curve pauses, the mesh can also decide whether that pause counts as the first peak, and so change the value severalfold. Single points in a second code, our DFT code, on the same structures gave most peak stresses within 2%, and all over 1 GPa within 6%. Where PBEsol's peak was estimated in the same way as HSE06's, as a test, it missed that functional's own by 1% at the median, but by over 10% in a few cases.", "peak_stress_GPa": {"r2SCAN": 8.05, "PBEsol": 8.19, "RPBE": 5.69, "HSE06": 8.09}, "agreement": "The methods span 2.5 GPa, or 33% of their mean size.", "strain_at_the_peak_percent": {"r2SCAN": 17.5, "PBEsol": 18.8, "RPBE": 15.0}, "how_the_path_ends": {"r2SCAN, PBEsol and RPBE": "The stress passes through a smooth peak."}, "earlier_instability": "In r²SCAN no tested phonon or long wave is clearly unstable at a strain of 15.0%, where the stress is 99% of its highest.", "peak_stress_over_modulus_under_this_load_r2SCAN": 0.114, "unstrained_crystal": {"space_group": "F-43m (216)", "conventional_cell_to_which_the_indices_refer": {"r2SCAN": {"a_ang": 6.558}, "PBEsol": {"a_ang": 6.518}, "RPBE": {"a_ang": 6.716}}, "modulus_under_this_load_from_the_elastic_constants_r2SCAN_GPa": 71, "the_same_from_a_parabola_through_the_path's_first_three_points_r2SCAN_GPa": 72, "structure_r2SCAN": {"cell_ang": [[-2.319, -1.339, 3.786], [2.319, -1.339, 3.786], [0.0, 2.677, 3.786]], "atoms_ang": ["In 0.000 0.000 0.000", "Sb 0.000 0.000 2.840"]}}, "path_r2SCAN": {"columns": ["strain_percent", "stress_GPa", "energy_meV_per_atom", "volume_change_percent", "strain_along_x_percent", "strain_along_y_percent", "the_In–Sb_bond_that_stretches_most_ang", "gap_eV"], "rows": ["0.0 | 0.0 | 0.0 | 0.0 | 0.0 | 0.0 | 2.84 | 0.0", "1.0 | 0.72 | 0.8 | 0.6 | -0.2 | -0.2 | 2.854 | 0.0", "2.5 | 1.78 | 4.9 | 1.4 | -0.5 | -0.5 | 2.877 | 0.0", "5.0 | 3.46 | 19.2 | 2.9 | -1.0 | -1.0 | 2.919 | 0.0", "7.5 | 5.0 | 42.0 | 4.6 | -1.4 | -1.4 | 2.97 | 0.0", "10.0 | 6.29 | 72.3 | 6.4 | -1.7 | -1.7 | 3.027 | 0.0", "12.5 | 7.3 | 108.5 | 8.2 | -1.9 | -1.9 | 3.093 | 0.0", "15.0 | 7.94 | 148.9 | 10.4 | -2.0 | -2.0 | 3.176 | 0.0", "17.5 | 8.05 | 191.3 | 12.8 | -2.0 | -2.0 | 3.283 | 0.0", "18.8 | 7.9 | 212.4 | 14.1 | -2.0 | -2.0 | 3.344 | 0.0", "20.0 | 7.53 | 232.7 | 15.6 | -1.9 | -1.9 | 3.415 | 0.0"]}, "tests_of_stability_r2SCAN": {"columns": ["strain_percent", "lowest_phonon", "stiffness_of_the_softest_long_wave_GPa"], "rows": ["15.0 | 1.17 THz at q = (1, 0, 0) | 8.5"]}, "path_PBEsol_strain_percent_and_stress_GPa": "0.0 0.0; 1.0 0.67; 2.5 1.69; 5.0 3.31; 7.5 4.79; 10.0 6.03; 12.5 7.06; 15.0 7.8; 17.5 8.15; 18.8 8.19; 20.0 8.15; 22.5 7.05", "path_RPBE_strain_percent_and_stress_GPa": "0.0 0.0; 1.0 0.57; 2.5 1.42; 5.0 2.74; 7.5 3.87; 10.0 4.81; 12.5 5.44; 15.0 5.69; 16.2 5.64; 17.5 5.47", "at_the_highest_stress_r2SCAN": {"space_group": "R3m (160)", "stresses_xx_yy_zz_yz_xz_xy_GPa_tension_positive": [0.0, 0.0, 8.05, 0.0, 0.0, 0.0], "bonds_in_the_cell_with_their_lengths_unstrained_and_here_ang": ["1 In–Sb: 2.84 to 3.28", "3 In–Sb: 2.84 to 2.87"], "structure": {"cell_ang": [[-2.272, -1.312, 4.449], [2.272, -1.312, 4.449], [0.0, 2.623, 4.449]], "atoms_ang": ["In 0.000 0.000 0.027", "Sb 0.000 0.000 3.310"]}}, "gaps_there_on_HSE06's_mesh_eV": {"HSE06": 0.0, "r2SCAN": 0.0}, "run_times": ["r²SCAN relaxation of the crystal, in VASP (2 atoms): 274 s on 16 vCPUs (AMD EPYC).", "r²SCAN relaxations along the path, in VASP, 2 runs (2 atoms): 534 to 1,244 s each on 16 vCPUs (AMD EPYC, Intel Xeon).", "r²SCAN single point at the peak, and a trial of moments, in VASP (2 atoms): 430 s on 16 vCPUs (AMD EPYC).", "HSE06 single point at the peak, in VASP (2 atoms): 906 s on 32 vCPUs (AMD EPYC).", "r²SCAN single point at the peak, in VASP (2 atoms): 19 s on 16 vCPUs (AMD EPYC).", "r²SCAN phonons and stiffness of the unstrained crystal, in VASP (32 atoms): 2,986 s on 32 vCPUs (AMD EPYC).", "r²SCAN phonons and stiffness of the strained crystal, in VASP (32 atoms): 7,090 s on 32 vCPUs (AMD EPYC).", "PBEsol relaxation of the crystal, in VASP (2 atoms): 51 s on 16 vCPUs (AMD EPYC).", "PBEsol relaxations along the path, in VASP (2 atoms): 775 s on 16 vCPUs (Intel Xeon).", "RPBE relaxation of the crystal, in VASP (2 atoms): 75 s on 16 vCPUs (AMD EPYC).", "RPBE relaxations along the path, in VASP (2 atoms): 787 s on 16 vCPUs (AMD EPYC)."]}